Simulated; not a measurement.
{"step": "C–H → H in one of that atom's back bonds", "site": "a dangling bond on C, backed by three Si", "place": "0.9 Å into the 4H-SiC from interface 2, the C face, (000-1), of 4H-SiC under Al₂O₃", "stack": "Al₂O₃ on 4H-SiC(0001)", "series": ["the step X–H → H in one of that atom's back bonds (X is the site's own atom), at the dangling bonds in a stack of Al₂O₃ on 4H-SiC(0001)"], "model": "The clean cell has 285 atoms and is 11.1 × 11.1 Å in the plane. It repeats 12 Å of 4H-SiC and 12 Å of amorphous Al₂O₃, with no vacuum. The cell is a periodic stack of 12 Å of 4H-SiC(0001), at its own r²SCAN lattice in the plane, and 12 Å of amorphous Al₂O₃, of about 3.1 g/cm³. The channel's two faces have 13 Si–O, 7 C–Al, 6 C–O, 2 C–H and 2 Si–H bonds. The film has just enough oxygen to close every shell. The learned potentials NEP89 and PET-MAD melted the film and cooled it over about 90 ps, with restraints that kept the faces' chosen bonds, the layers and a small dipole, and kept it from crystallising. It was chosen from several such quenches for a clean gap and a weak field in the channel, in r²SCAN. r²SCAN made and undid 12 defects in it, to let it settle, and relaxed its atoms and its period. A real interface has many local structures, and this is only one model. The disorder of so small a cell leaves a built-in field of about 0.9 V/nm in the film, in HSE06, which shifts its levels with depth.", "method": "Plane-wave PAW DFT, with waves that fade out about a cutoff of 510 eV and end at 561, the one k-point (¼, ¼, ¼) and 0.01 eV of Gaussian smearing. A model of springs sketched routes for this step, with its possible partners and the sides from which they meet. PET-MAD and another learned potential followed those, and proposed 3 routes. The meta-GGA r²SCAN took a single point at each one's top, and relaxed the ends of each, with all atoms free in a fixed lattice.", "no_result": "No barrier could be calculated, as no route that was tried had both two stable ends and a converged band.", "each_route_in_r²SCAN": ["Its end relaxed to the start's bonds, or most of the way.", "Its end relaxed to the start's bonds, or most of the way.", "Its end relaxed to the start's bonds, or most of the way."], "what_one_route's_ends_relaxed_to_in_r²SCAN": {"start": [{"atom": "H286", "bonds_angstrom": {"C5": 1.094}}, {"atom": "C5", "bonds_angstrom": {"H286": 1.094, "Si17": 1.864, "Si21": 1.877, "Si22": 1.882}, "bond_angles_degrees": [105.8, 107.0, 109.3, 109.6, 112.2, 112.8]}, {"atom": "Si21", "bonds_angstrom": {"C5": 1.877, "C12": 1.896, "C9": 1.901, "C36": 1.922}, "bond_angles_degrees": [104.1, 110.0, 110.1, 110.3, 111.0, 111.1]}], "end": [{"atom": "H286", "bonds_angstrom": {"C5": 1.094}}, {"atom": "C5", "bonds_angstrom": {"H286": 1.094, "Si17": 1.864, "Si21": 1.877, "Si22": 1.882}, "bond_angles_degrees": [105.8, 107.0, 109.3, 109.6, 112.2, 112.8]}, {"atom": "Si21", "bonds_angstrom": {"C5": 1.877, "C12": 1.896, "C9": 1.901, "C36": 1.922}, "bond_angles_degrees": [104.1, 110.0, 110.1, 110.3, 111.0, 111.1]}]}, "run_times": ["r²SCAN relaxation (285 atoms): 49 s on 16 vCPUs (AMD EPYC).", "r²SCAN single point with a search for lower states in the DFT code (285 atoms): 80 s on 16 vCPUs (AMD EPYC).", "sketches of the reaction's routes from a model of springs: 5 s on 2 vCPUs (Intel Xeon).", "searches for saddles and their ends with a learned potential, and not DFT (285 atoms): 4 s on one shared H100.", "search of the reaction's routes with the learned potential PET-MAD (285 atoms): 1,387 s on 16 vCPUs (AMD EPYC).", "r²SCAN single point, 3 runs (285 atoms): 28 to 45 s each on 16 vCPUs (AMD EPYC, Intel Xeon).", "r²SCAN relaxation of a reaction's end in the DFT code, 6 runs (285 atoms): 49 to 148 s each on 16 vCPUs (AMD EPYC, Intel Xeon)."]}